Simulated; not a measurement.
{"formula": "Cs3VO3S", "space_group": "P2_1/m", "property": "orbital make-up of the electronic states", "method": {"name": "r²SCAN+rVV10, with Löwdin's projections of the states", "program": "our DFT code", "known_error": "In our tests on 61 crystals, our DFT code and VASP agreed within 0.05 eV on a centre and 1 point on a share nine times in ten, but another choice of orbitals often changes a share by 10 to 60% of itself, and typically moves a centre by 0.1 eV, or by 0.3 for an early metal's d and 0.7 for a metal's p."}, "notes": ["Our DFT code projects the states on free atoms' orbitals, made orthogonal by Löwdin's method, and our own script averages over energy, so counts and shares are approximate.", "A shell's centre is the mean energy of the middle 80% of its filled states, over all its element's atoms, and its marks are the means around their 10% and 90% points. Its count includes its share of the bonds, so a formally empty shell has one too.", "What a shell has below the lowest energy that is counted, as in the 2s bands of N, O and F, is left out, so its count can be short.", "Energies are from the valence-band top, and states are counted down to −12 eV, or −17 for Cs 5p. A shell may have gaps between its marks, so its centre is a mean and needn't be a level. Weight in a distant band can pull a mark far out, and the centre too.", "The shares of the highest filled and the lowest empty state are means over any states that are degenerate with them. Those within 0.3 eV can differ, since a flatter band nearby can outweigh that state.", "The rest of the states lies in shells that aren't named, such as most elements' outer s, or in no orbital, as between the atoms. Most metals' empty p shells aren't projected on, so their neighbours' counts and shares take in part of that weight.", "The empty d shell of Cs isn't projected on, so the other atoms' shares take in part of that weight.", "These states are calculated without spin–orbit coupling, which would split Cs 5p.", "The remaining notes are on the crystal's structure and ground state.", "In a chromate or an alkali metal's vanadate, the gap in r²SCAN+rVV10 can be too wide, as four were by 15 to 23% in our tests."], "values": {"filled_shells": {"Cs 5p": {"electrons_per_atom": 5.9, "centre_eV": -7.25, "lower_mark_eV": -7.8, "upper_mark_eV": -6.6}, "V 3d": {"electrons_per_atom": 3.1, "centre_eV": -2.84, "lower_mark_eV": -3.6, "upper_mark_eV": -2.0}, "O 2p": {"electrons_per_atom": 4.9, "centre_eV": -2.1, "lower_mark_eV": -3.2, "upper_mark_eV": -0.8}, "S 3p": {"electrons_per_atom": 5.1, "centre_eV": -0.68, "lower_mark_eV": -1.8, "upper_mark_eV": -0.1}}, "shares_within_0.3_eV_of_the_valence_band_top_percent": {"S 3p": 74, "O 2p": 20, "V 3d": 1, "the rest": 5}, "shares_within_0.3_eV_of_the_conduction_band_bottom_percent": {"V 3d": 64, "O 2p": 21, "S 3p": 5, "the rest": 10}, "shares_of_the_highest_filled_state_percent": {"S 3p": 74, "O 2p": 21, "V 3d": 2, "the rest": 3}, "shares_of_the_lowest_empty_state_percent": {"V 3d": 62, "O 2p": 18, "S 3p": 3, "the rest": 17}}, "structure": {"cell": {"a": 6.852, "b": 6.252, "c": 9.557, "beta": 99.63}, "sites": [["Cs", "2e", 0.1747, 0.25, 0.029], ["Cs", "2e", 0.2385, 0.25, 0.5119], ["Cs", "2e", 0.6981, 0.25, 0.2336], ["V", "2e", 0.8071, 0.25, 0.7084], ["O", "2e", 0.6916, 0.25, 0.5378], ["O", "4f", 0.0495, 0.5294, 0.2587], ["S", "2e", 0.5844, 0.25, 0.8551]], "relaxed_in": "r²SCAN+rVV10", "starting_structure": "a guess, made by putting other elements into another crystal's structure, and relaxing or resizing it with learned potentials"}, "ground_state": {"method": "r²SCAN+rVV10", "program": "our DFT code", "energy_above_hull_meV_per_atom": 0, "magnetic_order": "none"}, "notes_on_the_results": {"notes": ["The highest energy at which Cs 5p holds most of the states is −6.71 eV, and the next band begins 3.45 eV above that."]}, "run_times": {"this_property": ["Our DFT code, r²SCAN+rVV10 single point with density of states (16 atoms, 48 k-points, 432-point k-mesh for the density of states): 34 s on 16 vCPUs (AMD EPYC)."]}}